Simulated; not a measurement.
{"formula": "CaLa2O4", "space_group": "Pnma", "property": "elastic stiffness", "method": {"name": "r²SCAN, from the stresses under small strains with the atoms relaxed, at 0 K", "program": "dft", "known_error": "In our tests of r²SCAN on semiconductors and insulators without moments, the bulk modulus was typically 6% from the measured one (167 crystals), and the shear modulus 4%, mostly too high (57)."}, "notes": ["The remaining notes are on the crystal's structure and ground state.", "The gap in r²SCAN is typically 20 to 30% too narrow, by our tests."], "caution": "Some of these results are doubtful; see the notes after them.", "structure": {"cell": {"a": 10.267, "b": 3.614, "c": 11.965}, "sites": [["Ca", "4c", 0.2514, 0.25, 0.1394], ["La", "4c", 0.0643, 0.25, 0.8767], ["La", "4c", 0.1046, 0.25, 0.3914], ["O", "4c", 0.0587, 0.25, 0.5937], ["O", "4c", 0.2668, 0.25, 0.7946], ["O", "4c", 0.3358, 0.25, 0.504], ["O", "4c", 0.5389, 0.25, 0.302]], "relaxed_in": "r²SCAN", "starting_structure": "a guess, made by putting other elements into a known structure and scaling its cell"}, "values": {"bulk_modulus_GPa": null, "shear_modulus_GPa": null, "young_modulus_GPa": null, "poisson_ratio": null, "elastically_stable": null, "elastic_constants_GPa": null, "density_g_per_cm3": 5.71}, "ground_state": {"method": "r²SCAN", "program": "dft", "energy_above_hull_meV_per_atom": 131, "magnetic_order": "none"}, "notes_on_the_results": {"notes": ["A strain of about 1% moves atoms by up to 0.39 Å, and that cell ends about 2 meV per atom below the relaxed crystal. So the crystal is unstable, or only a small barrier keeps it from a lower structure, and there are no reliable elastic constants. Atoms of the site Ca move furthest, one of them roughly along b, under the strain ε₃ = +1%, ε₆ = −1.5% (x along a and y in the plane of a and b).", "A linear fit to the stresses all the same gives, in GPa, C₁₁ = 135, C₁₂ = 59.2, C₁₃ = 55.3, C₂₂ = 202, C₂₃ = 36.7, C₃₃ = 91.2, C₄₄ = 35.5, C₅₅ = 58.0, C₆₆ = 1.3 (atoms relaxed under strains of about 1%, x along a and y in the plane of a and b). Hill's mean of those gives a bulk modulus of 77.1 GPa and a shear modulus of 21.6 GPa. These numbers may be far off, and don't count as results.", "That fit includes the lower structure's stress, so its numbers aren't this crystal's.", "The remaining notes are on the crystal's structure and ground state.", "The crystal's relaxation moved far from the starting structure."]}, "run_times": {"this_property": ["r²SCAN relaxation in a fixed cell for the elastic constants, 6 runs (28 atoms, 60 k-points): from 33 s (6 steps) to 56 s (7 steps) on 16 vCPUs (AMD EPYC), summing to 4.7 min."]}}